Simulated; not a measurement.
{"property": "nucleation of a metal on a surface: a small cluster, flat against heaped", "metal": "Sb", "atoms": 5, "substrate": "bare MgO(100)", "series": ["Sb clusters on bare MgO(100), by the number of atoms", "Clusters of 5 atoms on bare MgO(100), by the metal", "Clusters of 5 Sb atoms, by the substrate"], "slab": "The slab was cut from the bulk crystal, with 3 planes, of which the lowest is held. Its back is bare and relaxed. Its cell has 96 atoms.", "method": "Plane-wave PAW DFT, with a dipole correction, a 2×2 k-mesh shifted off Γ and 0.03 eV of Gaussian smearing, from which the energies are extrapolated to none. r²SCAN+rVV10 (cutoff 570 eV) chose the structures. PBEsol (510 eV) and rev-vdW-DF2 (510 eV) relaxed those again wherever they give a value, with no wider search. All are on r²SCAN+rVV10's lattice. In the DFT code each final energy had a search for lower electronic states with collinear spins, which doesn't try every magnetic order. There is no spin–orbit, zero-point or thermal term, and no vibrations were calculated. The free atom is in each method's lowest state, which needn't be the real atom's.", "search": "The learned potentials PET-MAD-S v1.6.0 and PET-OMat-S v1.0.0 (with D3) and a third one relaxed 490 random, grown and altered starts, and any that split or came within 4.3 Å of its periodic image was dropped. r²SCAN+rVV10 at 450 eV on a 1×1 k-mesh shifted off Γ began to relax 23 of their low structures, and went on with 8, of which 4 had the full settings. A potential also chose some of the relaxations' steps, but every structure here ends on DFT's own forces (at most 0.06 eV/Å, or 0.08 in the other relaxed methods).", "definitions": "A cluster is heaped if an atom sits on top of others, or stands over 1.2 Å above one and clearly further from the slab, so an upright one counts. Any other is called flat, and can be tilted, puckered or even three-dimensional. Either may be a saddle. One under which a bond of the slab has parted counts apart, as reacted. Reactions, alloying and defects weren't searched for. But for their difference, the energies are of the lower of flat and heaped, and a positive binding is a gain.", "known_errors": "This method missed our own marks against measurements. In r²SCAN+rVV10, dimers' binding on metals had a median error of 47% (0.09 eV; always guessing the measured median gives 34%), too strong in 6 of 14, with the right sign in 10 of 11 changes over 0.1 eV. Lone atoms' binding, nearly all on metals, had a median error of 26% (0.53 eV; always guessing the measured median gives 15%), too strong in 21 of 26, with the right sign in 48 of 62 changes over 0.1 eV. Whether the flat cluster of six is the lower gave the observed wetting in 50 of 59 pairs, and wrongly said 'wets' in 9 and 'does not wet' in 0, while guessing that metals alone are wetted gets 50. No nitride, silica or passivated face was among these. A search of twice the effort from another seed, on 25 random pairs of this sort, ended over 0.1 eV lower for 8 of 129 structures and as much higher for 1 (by at most 1.2 eV, or 11% of that one's binding against free atoms). It found 6 forms that the first hadn't, and missed 3. With a denser mesh (and a metal one layer thicker) or a wider sheet, the binding per atom of 12 clusters of four against free atoms moved by at most 0.09 eV (2%). Heaped less flat moved by at most 0.11 eV (10% of its mean size), but for one case whose new search missed the lowest heap, by 2.0 eV.", "doubts": ["Some of these results are doubtful; see the notes after them."], "note": "Its flat form's atoms differ in height by 1.0 Å, so that form isn't a level layer.", "energies_eV": {"heaped less flat, for the whole cluster (positive if flat is lower)": {"r²SCAN+rVV10": -0.46, "PBEsol": -0.53, "rev-vdW-DF2": -0.46}, "binding per atom, against lone adatoms": {"r²SCAN+rVV10": 1.62, "PBEsol": 1.79, "rev-vdW-DF2": 1.72}, "binding of the last atom, against a lone adatom": {"r²SCAN+rVV10": 1.02, "PBEsol": 1.12, "rev-vdW-DF2": 1.11}, "binding per atom, against free atoms": {"r²SCAN+rVV10": 2.3, "PBEsol": 2.56, "rev-vdW-DF2": 2.42}, "binding against two clusters, of 3 and 2 atoms": {"r²SCAN+rVV10": 1.53, "PBEsol": 1.65, "rev-vdW-DF2": 1.55}}, "agreement_on_the_sign": {"heaped less flat, for the whole cluster (positive if flat is lower)": "all 3 methods agree", "binding per atom, against lone adatoms": "all 3 methods agree"}, "structures_in_r²SCAN+rVV10": {"surface_cell_ang": [[11.87, 0.0], [0.0, 11.87]], "flat": {"shape": "planar", "raised_atoms": 0, "distances_between_neighbours_ang": [2.7, 2.72, 2.72, 2.74, 2.83], "each_atom's_nearest_in_the_slab_ang": ["Mg 3.27", "O 2.25", "O 3.03, Mg 3.45", "O 3.39", "O 3.69"], "heights_over_the_clean_slab's_highest_atom_but_H_ang": [3.27, 2.48, 2.98, 3.34, 3.5], "largest_move_of_a_slab_atom_but_H_ang": 0.25, "bader_charge_e": -0.24, "atoms'_Hirshfeld_moments_muB": [0.0, 0.1, 0.4, -0.1, 0.3], "moment_of_the_cell_muB": 1.0, "highest_filled_and_lowest_empty_level_on_the_mesh_from_the_vacuum_eV": [-5.0, -4.43], "binding_within_the_cluster_lifted_off_and_frozen_eV": 9.44, "binding_of_that_frozen_cluster_to_the_slab_eV": 1.58, "distance_to_its_periodic_image_ang": 7.6, "atoms_from_its_middle_ang": ["Sb 0.21 2.35 0.16", "Sb -2.00 0.95 -0.63", "Sb -1.54 -1.79 -0.13", "Sb 1.13 -2.00 0.23", "Sb 2.19 0.50 0.38"], "nearest_slab_atoms_ang": ["O -1.76 0.80 -2.87", "O -1.75 -2.14 -3.13", "Mg -3.29 2.35 -3.14", "Mg -0.20 2.35 -3.08", "Mg -3.30 -0.71 -3.16", "O 1.23 -2.16 -3.16"]}, "heaped": {"shape": "three-dimensional", "raised_atoms": 1, "distances_between_neighbours_ang": [2.84, 2.84, 2.84, 2.86, 2.87, 2.88, 2.89], "each_atom's_nearest_in_the_slab_ang": ["Mg 3.22", "Mg 3.81", "O 2.99", "Mg 3.74", "O 5.68"], "heights_over_the_clean_slab's_highest_atom_but_H_ang": [3.09, 3.63, 2.97, 3.65, 5.59], "largest_move_of_a_slab_atom_but_H_ang": 0.02, "bader_charge_e": -0.09, "atoms'_Hirshfeld_moments_muB": [0.7, 0.0, 0.1, 0.0, 0.1], "moment_of_the_cell_muB": 1.0, "highest_filled_and_lowest_empty_level_on_the_mesh_from_the_vacuum_eV": [-4.68, -3.46], "binding_within_the_cluster_lifted_off_and_frozen_eV": 10.57, "binding_of_that_frozen_cluster_to_the_slab_eV": 0.92, "distance_to_its_periodic_image_ang": 8.1, "atoms_from_its_middle_ang": ["Sb 0.77 2.12 -0.70", "Sb -1.70 0.82 -0.15", "Sb -0.62 -1.75 -0.82", "Sb 1.84 -0.45 -0.14", "Sb -0.28 -0.73 1.81"], "nearest_slab_atoms_ang": ["O -0.26 -1.69 -3.79", "Mg 1.23 2.77 -3.81", "O -0.27 1.28 -3.81"]}}, "lone_adatom": {"binding_against_the_free_atom_eV": {"r²SCAN+rVV10": 0.68, "PBEsol": 0.76, "rev-vdW-DF2": 0.7}, "in_r²SCAN+rVV10": {"each_atom's_nearest_in_the_slab_ang": ["O 2.16"], "heights_over_the_clean_slab's_highest_atom_but_H_ang": [2.25], "largest_move_of_a_slab_atom_but_H_ang": 0.11, "bader_charge_e": -0.2, "atoms'_Hirshfeld_moments_muB": [0.8], "moment_of_the_cell_muB": 1.0, "highest_filled_and_lowest_empty_level_on_the_mesh_from_the_vacuum_eV": [-3.97, -3.27]}}, "free_atom's_unpaired_electrons": {"r²SCAN+rVV10": 3.0, "PBEsol": 3.0, "rev-vdW-DF2": 3.0, "HSE06+D3(BJ)": 3.0}, "clean_slab_in_r²SCAN+rVV10": {"band_edges_from_the_vacuum_on_a_2x2_mesh_through_Gamma_eV": [-5.46, -1.36]}, "other_runs": "Those of the lone adatom, the clean slab and the other references are in this pair's record of two atoms, and each smaller cluster's in its own.", "notes_on_the_results": {"doubts": ["The program questioned the state or energy of the flat cluster in rev-vdW-DF2 (unconfirmed_state)."]}, "run_times": ["relaxations with a learned potential, and not DFT, 5 runs (101 atoms): 1 to 19 s each on one shared H100.", "search for a cluster's structures on the learned potential PET-MAD-S v1.6.0 (101 atoms): 618 s on 8 vCPUs (AMD EPYC).", "search for a cluster's structures on the learned potential PET-OMat-S v1.0.0 (101 atoms): 353 s on 8 vCPUs (Intel Xeon).", "r²SCAN+rVV10 points of a first look at a cluster, in the DFT code, 8 runs (101 atoms): 114 to 310 s each on 8 vCPUs (AMD EPYC, AMD EPYC 9755, Intel Xeon).", "r²SCAN+rVV10 points of a first look at a cluster (first steps chosen on PET-MAD-S v1.6.0, corrected to them), in the DFT code, 7 runs (101 atoms): 134 to 290 s each on 8 vCPUs (AMD EPYC, AMD EPYC 9755).", "r²SCAN+rVV10 points of a first look at a cluster (first steps chosen on PET-OMat-S v1.0.0, corrected to them), in the DFT code, 8 runs (101 atoms): 100 to 327 s each on 8 vCPUs (AMD EPYC, AMD EPYC 9755, Intel Xeon).", "r²SCAN+rVV10 points that relax a cluster (first steps chosen on PET-MAD-S v1.6.0, corrected to them), in the DFT code, 2 runs (101 atoms): 81 to 307 s each on 8 vCPUs (AMD EPYC, Intel Xeon).", "r²SCAN+rVV10 points that relax a cluster (first steps chosen on PET-OMat-S v1.0.0, corrected to them), in the DFT code, 3 runs (101 atoms): 114 to 745 s each on 8 vCPUs (AMD EPYC, Intel Xeon).", "r²SCAN+rVV10 points that relax a cluster, in the DFT code, 2 runs (101 atoms): 61 to 76 s each on 8 vCPUs (AMD EPYC).", "r²SCAN+rVV10 points that relax a cluster, with the search for lower states (first steps chosen on PET-OMat-S v1.0.0, corrected to them), in the DFT code, 2 runs (101 atoms): 280 to 309 s each on 16 vCPUs (AMD EPYC, Intel Xeon).", "r²SCAN+rVV10 points that relax a cluster, with the search for lower states, in the DFT code, 2 runs (101 atoms): 250 to 958 s each on 16 vCPUs (AMD EPYC, Intel Xeon).", "PBEsol points that relax a cluster, with the search for lower states (first steps chosen on PET-OMat-S v1.0.0, corrected to them), in the DFT code (101 atoms): 512 s on 16 vCPUs (Intel Xeon).", "rev-vdW-DF2 points that relax a cluster, with the search for lower states (first steps chosen on PET-OMat-S v1.0.0, corrected to them), in the DFT code (101 atoms): 418 s on 16 vCPUs (AMD EPYC).", "r²SCAN+rVV10 single points of a cluster lifted off its slab, with the search for lower states, in the DFT code, 2 runs (5 atoms): 148 to 322 s each on 8 vCPUs (Intel Xeon).", "PBEsol points that relax a cluster, with the search for lower states, in the DFT code (101 atoms): 246 s on 16 vCPUs (Intel Xeon).", "rev-vdW-DF2 points that relax a cluster, with the search for lower states, in the DFT code (101 atoms): 129 s on 16 vCPUs (AMD EPYC)."]}